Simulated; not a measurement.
{"material": "R-3m MgB₉N(0001) on P6₃mc BeO(0001)A", "family": "junctions of semiconductors and insulators", "design": {"substrate": "BeO", "film": "MgB9N", "fit": 1}, "method": "One abrupt interface between two stoichiometric slabs in vacuum, at 0 K, with the film strained to the substrate. Indices are on the axes of each space group's standard setting. Each crystal was relaxed beforehand in r²SCAN+rVV10 in VASP. The learned potential PET-MAD ranked its faces and endings, and with D3 chose the arrangement, and but for magnetic metals and some other magnets set the film's thinning and inner displacements and each slab's far face, which DFT holds as they are. r²SCAN+rVV10 in our DFT code (PAW, 480 eV, dipole correction) relaxed up to 6 Å on each side of the interface, and the same atoms of each slab alone, for up to three pairs of endings. The values are those of the pair with the highest work of separation less the cost of its two cuts, which is the potential's less what the bare slabs gain in DFT. Band edges are those of the unstrained bulk crystals in HSE06, plus any spin–orbit shift from r²SCAN in VASP, lined up by the atoms' potentials in each slab's middle, and followed to the interface along any field there.", "check_against_measurements": {"summary": "The valence offsets were compared with published measurements on 103 pairs, whatever face was measured, and the conduction offsets on 40, many of them derived from measured gaps. They were 0.91 and 0.93 eV off (root mean square). Half of the valence offsets were within 0.38 eV, but 19 missed by over 1 eV, and the worst by 3.9 eV. Sorted afterwards, those with a face that is said to be made neutral by a partly filled plane, or with a warning of a field, did no better than predicting no change, and those with a gap of over 6 eV were about 1.2 eV off. The work and the dipole are unchecked. About a fifth of the library was added after this comparison: most of its magnets, ordered alloys and semimetals, every crystal of over 24 atoms, and those with Pr, Nd or a noble gas.", "properties": {"valence offset": {"bar": "missed, with a mean error in a change of 0.92 eV, against a bar of 0.35 and 1.76 for predicting no change", "least_change_taken_as_resolved": "0.95 eV"}, "conduction offset": {"bar": "missed, with a mean error in a change of 0.70 eV, against a bar of 0.35 and 1.42 for predicting no change", "least_change_taken_as_resolved": "0.95 eV"}}}, "known_limit": "Our DFT code often warns that a k-mesh, which is shifted off Γ, lacks the crystal's symmetry. For 107 bulk crystals with that warning, the HSE06 gaps were within 0.1 eV of VASP's. Its effect on the slabs is untested.", "warnings": ["Nothing tests how far the two crystals would react in time, or whether this interface could be grown. Other faces, endings or oxygen contents can give very different values."], "caution": "Some of these results are doubtful; see the notes after them.", "substrate": {"formula": "BeO", "space_group": "P6_3mc", "lattice_lengths_A": [2.689, 2.689, 4.366], "face": "(0001)A", "cells_in_the_ending": 4, "outer_planes_before_relaxing": "O, Be₄ at 1.7 Å, O₄ at 2.2 Å", "on_the_relaxed_bare_face": "each element's outermost atom lies at a depth of 0.0 Å for O and 1.0 Å for Be", "hse06_gap_eV": 9.59, "r2scan_rvv10_gap_without_spin_orbit_coupling_eV": 8.51, "spin_orbit_coupling_included": false, "bare_ionisation_energy_eV": 9.86, "bare_electron_affinity_eV": 0.26}, "film": {"formula": "MgB9N", "space_group": "R-3m", "lattice_lengths_A": [5.476, 5.476, 19.963], "face": "(0001)", "cells_in_the_ending": 1, "outer_planes_before_relaxing": "MgB₃, B₃ at 1.4 Å, N at 2.1 Å, B₃ at 2.4 Å", "on_the_relaxed_bare_face": "each element's outermost atom lies at a depth of 0.0 Å for B, 0.0 Å for Mg and 2.1 Å for N", "note": "The lattice lengths are the unstrained crystal's, and the bare levels the strained film's.", "hse06_gap_eV": 2.35, "r2scan_rvv10_gap_without_spin_orbit_coupling_eV": 1.86, "spin_orbit_coupling_included": false, "bare_ionisation_energy_eV": 5.35, "bare_electron_affinity_eV": 3.0}, "fit": "1 cell of MgB₉N(0001) on 4 of BeO(0001)A, with [11-20] along [11-20], in 25.0 Å² and 138 atoms; the film is strained by −1.8% and −1.8% in the plane and +1.1% along its normal", "values": {"valence_offset_eV": 4.74, "conduction_offset_eV": -2.5, "work_of_separation_J_per_m2": 2.23, "shortest_distance_across_A": 1.56, "interface_dipole_eV": 0.24, "alignment": "straddling (type I), with the lower conduction edge in MgB₉N and the higher valence edge in MgB₉N"}, "standard_errors": {"valence_offset_eV": 0.06, "conduction_offset_eV": 0.06, "interface_dipole_eV": 0.06}, "definitions": {"valence_offset_eV": "The film's valence edge less the substrate's.", "conduction_offset_eV": "The film's conduction edge less the substrate's.", "work_of_separation_J_per_m2": "The energy to part the interface into two relaxed slabs, with the film still strained.", "shortest_distance_across_A": "The shortest distance between an atom of the substrate and one of the film.", "interface_dipole_eV": "How far joining raises the film's levels against the substrate's, from where a common vacuum level puts them.", "standard_errors": "Rough allowances for tied endings, a field in a slab, charge in r²SCAN's bands or a semimetal's gap on the k-mesh. They aren't statistical, and leave out the method's own error."}, "search": ["the learned potential PET-MAD, with D3's dispersion, relaxed 32 placings of 2 pairs of endings, and has a work of separation of 3.00 J/m² for this one", "BeO(0001)A is made neutral by a partly filled outer plane, and ends, before relaxing and in 4 cells of its face, in O, Be₄ at 1.7 Å, O₄ at 2.2 Å", "MgB₉N ends, before relaxing and in one cell of its face, in MgB₃, B₃ at 1.4 Å, N at 2.1 Å, B₃ at 2.4 Å"], "other_endings": ["in the same DFT with BeO ending in Be₃, O₄ at 0.5 Å, Be₄ at 2.2 Å, O₄ at 2.7 Å, which ranks 0.57 J/m² behind: valence offset +3.46 eV, conduction offset −3.78 eV, dipole +1.40 eV and work of separation 1.20 J/m², with a bare ionisation energy of 7.41 eV for BeO and Mg–O nearest across (its joined cell's furthest atom, of Mg, moved 1.04 Å; less sure, for a field in a slab, next to no gap in the joined cell, states deep in a bare slab's gap and the start of a reaction or of mixing)"], "bonding": "shortest distance across 1.56 Å (B–O, the film's atom first); contacts within 1.17 times their covalent radii and 0.7 Å of both atoms' shortest: B–O 8.0 per nm² at 1.56 Å, Mg–O 4.0 per nm² at 2.08 Å, Mg–Be 8.0 per nm² at 2.77 Å", "structure": {"cell_A": [[5.377, 0.0, 0.0], [-2.689, 4.657, 0.0], [0.0, 0.0, 53.76]], "symbols": "O O O Be Be Be Be O O O O Be Be Be Be O O O O Be Be Be Be O O O O Be Be Be Be O O O O Be Be Be Be O O O O Be Be Be Be O O O O Be Be Be Be O O O O Be Be Be Be O O O O Be Be Be Be O Mg B B B B B B N B B B B B B N B B B B B B Mg Mg B B B B B B N B B B B B B N B B B B B B Mg Mg B B B B B B N B B B B B B N B B B B B B Mg", "substrate_atoms": 72, "positions_from_the_learned_potential_A": [[2.69, 3.11, 7.42], [1.34, 0.78, 7.43], [-0.0, 3.11, 7.43], [1.34, 3.61, 7.94], [2.45, 1.69, 7.94], [-1.35, 3.88, 7.83], [0.24, 1.69, 7.95], [1.34, 3.9, 9.52], [2.7, 1.55, 9.52], [-1.34, 3.88, 9.57], [-0.01, 1.55, 9.52], [4.03, 0.78, 10.08], [2.72, 3.12, 10.08], [1.34, 0.74, 10.08], [-0.03, 3.12, 10.08], [4.03, 0.78, 11.71], [2.69, 3.1, 11.71], [1.34, 0.78, 11.71], [-0.0, 3.1, 11.71], [1.34, 3.88, 12.25], [2.69, 1.55, 12.25], [-1.34, 3.88, 12.25], [-0.0, 1.55, 12.25], [1.34, 3.88, 13.9], [2.69, 1.55, 13.9], [-1.34, 3.88, 13.9], [-0.0, 1.55, 13.9], [4.03, 0.78, 14.43], [2.69, 3.1, 14.43], [1.34, 0.78, 14.43], [-0.0, 3.1, 14.43], [4.03, 0.78, 16.08], [2.69, 3.1, 16.08], [1.34, 0.78, 16.08], [-0.0, 3.1, 16.08], [1.34, 3.88, 16.61], [2.69, 1.55, 16.61], [-1.34, 3.88, 16.61], [-0.0, 1.55, 16.61], [1.34, 3.88, 18.26], [2.69, 1.55, 18.26], [-1.34, 3.88, 18.26], [-0.0, 1.55, 18.26], [4.03, 0.78, 18.8], [2.69, 3.1, 18.8], [1.34, 0.78, 18.8], [-0.0, 3.1, 18.8], [4.03, 0.78, 20.45], [2.69, 3.1, 20.45], [1.34, 0.78, 20.45], [-0.0, 3.1, 20.45], [1.34, 3.88, 20.98], [2.69, 1.55, 20.98], [-1.34, 3.88, 20.98], [-0.0, 1.55, 20.98], [1.35, 3.88, 22.65], [2.69, 1.56, 22.69], [-1.35, 3.88, 22.65], [0.0, 1.54, 22.65], [4.04, 0.76, 23.15], [2.69, 3.13, 23.16], [1.33, 0.76, 23.15], [0.0, 3.1, 23.13], [4.03, 0.76, 24.86], [2.69, 3.12, 24.93], [1.35, 0.77, 24.86], [-0.0, 3.1, 24.77], [1.25, 3.86, 25.42], [2.69, 1.55, 25.12], [-1.25, 3.87, 25.42], [-0.0, 1.58, 25.29], [-0.0, 1.7, 26.91], [2.67, 1.66, 46.34], [-0.0, 2.29, 46.22], [0.8, 3.68, 46.24], [-0.8, 3.68, 46.23], [-0.0, 1.11, 45.05], [1.82, 4.26, 45.06], [-1.83, 4.26, 45.05], [2.69, 1.66, 44.26], [2.69, 3.12, 43.97], [1.42, 0.93, 43.97], [3.95, 0.93, 43.97], [0.0, 1.75, 43.35], [1.26, 3.94, 43.35], [-1.26, 3.93, 43.36], [-0.0, 3.21, 43.0], [2.68, 3.75, 42.31], [0.88, 0.61, 42.31], [4.5, 0.61, 42.3], [2.68, 2.65, 41.03], [1.83, 1.14, 41.03], [3.56, 1.17, 41.03], [-0.01, 3.21, 40.92], [-0.0, 0.11, 39.69], [2.7, 0.66, 39.57], [3.54, 2.17, 39.58], [1.81, 2.15, 39.58], [0.0, 4.22, 38.29], [-0.88, 2.71, 38.29], [0.87, 2.7, 38.3], [-0.0, 0.11, 37.61], [-0.01, 1.56, 37.26], [1.43, 4.03, 37.26], [-1.43, 4.04, 37.26], [2.69, 0.2, 36.62], [3.94, 2.39, 36.62], [1.42, 2.38, 36.62], [2.69, 1.66, 36.26], [-0.01, 2.2, 35.59], [0.88, 3.71, 35.59], [-0.88, 3.72, 35.58], [-0.01, 1.1, 34.31], [1.83, 4.25, 34.3], [-1.82, 4.27, 34.3], [2.68, 1.66, 34.19], [-0.0, 3.21, 32.96], [2.7, 3.77, 32.84], [0.85, 0.62, 32.85], [4.5, 0.6, 32.86], [2.69, 2.67, 31.59], [1.81, 1.16, 31.57], [3.56, 1.15, 31.57], [-0.0, 3.22, 30.88], [2.69, 0.02, 30.51], [-1.26, 2.49, 30.54], [1.26, 2.49, 30.54], [2.69, 3.32, 29.94], [1.27, 0.85, 29.89], [4.11, 0.85, 29.89], [0.0, 0.12, 29.65], [2.69, 0.67, 28.78], [3.56, 2.19, 28.85], [1.82, 2.2, 28.85], [-0.0, 4.18, 27.48], [-0.88, 2.77, 27.58], [0.88, 2.78, 27.58], [2.69, 4.46, 27.68]], "relaxed_positions_A": [[2.69, 3.11, 7.42], [1.34, 0.78, 7.43], [-0.0, 3.11, 7.43], [1.34, 3.61, 7.94], [2.45, 1.69, 7.94], [-1.35, 3.88, 7.83], [0.24, 1.69, 7.95], [1.34, 3.9, 9.52], [2.7, 1.55, 9.52], [-1.34, 3.88, 9.57], [-0.01, 1.55, 9.52], [4.03, 0.78, 10.08], [2.72, 3.12, 10.08], [1.34, 0.74, 10.08], [-0.03, 3.12, 10.08], [4.03, 0.78, 11.71], [2.69, 3.1, 11.71], [1.34, 0.78, 11.71], [0.0, 3.1, 11.71], [1.34, 3.88, 12.25], [2.69, 1.55, 12.25], [-1.34, 3.88, 12.25], [0.0, 1.55, 12.25], [1.34, 3.88, 13.9], [2.69, 1.55, 13.9], [-1.34, 3.88, 13.9], [0.0, 1.55, 13.9], [4.03, 0.78, 14.43], [2.69, 3.1, 14.43], [1.34, 0.78, 14.43], [0.0, 3.1, 14.43], [4.03, 0.78, 16.08], [2.69, 3.1, 16.08], [1.34, 0.78, 16.08], [0.0, 3.1, 16.08], [1.34, 3.88, 16.61], [2.69, 1.55, 16.61], [-1.34, 3.88, 16.61], [0.0, 1.55, 16.61], [1.34, 3.88, 18.26], [2.69, 1.55, 18.26], [-1.34, 3.88, 18.26], [0.0, 1.55, 18.26], [4.03, 0.78, 18.8], [2.69, 3.1, 18.8], [1.34, 0.78, 18.8], [0.0, 3.1, 18.8], [4.03, 0.78, 20.45], [2.69, 3.1, 20.45], [1.34, 0.78, 20.45], [0.0, 3.1, 20.45], [1.34, 3.88, 20.98], [2.69, 1.55, 20.98], [-1.34, 3.88, 20.98], [0.0, 1.55, 20.98], [1.35, 3.88, 22.63], [2.69, 1.56, 22.64], [-1.35, 3.88, 22.63], [-0.0, 1.54, 22.61], [4.04, 0.77, 23.15], [2.69, 3.11, 23.21], [1.34, 0.77, 23.15], [0.0, 3.1, 23.13], [4.04, 0.77, 24.8], [2.69, 3.1, 24.93], [1.34, 0.77, 24.8], [0.0, 3.09, 24.73], [1.23, 3.88, 25.42], [2.69, 1.49, 25.31], [-1.23, 3.88, 25.42], [-0.0, 1.57, 25.27], [0.0, 1.69, 26.87], [2.67, 1.68, 46.34], [0.0, 2.31, 46.23], [0.8, 3.7, 46.25], [-0.8, 3.7, 46.24], [0.0, 1.12, 45.06], [1.82, 4.28, 45.07], [-1.83, 4.28, 45.06], [2.69, 1.67, 44.27], [2.69, 3.13, 43.98], [1.43, 0.94, 43.98], [3.95, 0.94, 43.98], [0.0, 1.77, 43.36], [1.26, 3.95, 43.36], [-1.26, 3.95, 43.37], [0.0, 3.22, 43.01], [2.68, 3.77, 42.32], [0.88, 0.62, 42.31], [4.51, 0.63, 42.31], [2.68, 2.67, 41.04], [1.83, 1.16, 41.04], [3.56, 1.18, 41.04], [-0.0, 3.23, 40.93], [-0.0, 0.12, 39.7], [2.7, 0.68, 39.58], [3.54, 2.18, 39.58], [1.82, 2.16, 39.59], [0.0, 4.24, 38.3], [-0.88, 2.73, 38.3], [0.87, 2.72, 38.31], [-0.0, 0.12, 37.62], [-0.01, 1.57, 37.27], [1.43, 4.04, 37.27], [-1.43, 4.06, 37.27], [2.69, 0.22, 36.62], [3.94, 2.41, 36.62], [1.43, 2.39, 36.63], [2.69, 1.67, 36.27], [-0.01, 2.21, 35.6], [0.88, 3.72, 35.6], [-0.87, 3.74, 35.59], [-0.01, 1.12, 34.32], [1.83, 4.26, 34.31], [-1.82, 4.29, 34.31], [2.68, 1.68, 34.2], [-0.0, 3.23, 32.97], [2.7, 3.78, 32.85], [0.85, 0.63, 32.86], [4.5, 0.61, 32.86], [2.69, 2.68, 31.59], [1.81, 1.18, 31.58], [3.56, 1.17, 31.58], [-0.0, 3.24, 30.89], [2.69, 0.03, 30.52], [-1.26, 2.5, 30.56], [1.26, 2.51, 30.56], [2.69, 3.33, 29.95], [1.27, 0.86, 29.9], [4.11, 0.86, 29.9], [-0.0, 0.14, 29.65], [2.69, 0.67, 28.78], [3.57, 2.22, 28.87], [1.81, 2.22, 28.87], [-0.0, 4.25, 27.35], [-0.87, 2.78, 27.58], [0.87, 2.78, 27.57], [2.69, 4.44, 27.71]], "largest_force_eV_per_A": 0.063}, "notes_on_the_results": {"warnings": ["Alone, the slab of BeO carries a field, by which its bare levels were moved 1.51 eV.", "Alone, the slab of BeO has states deep in its gap, as a face that isn't fully reconstructed does. Its bare levels, the dipole and the work may therefore be far from a real surface's, and so may the line-up where the crystals hardly bond.", "The slab of MgB₉N carries a field, by which its levels are put 0.43 eV lower at the interface than in its middle. The values are less sure for that.", "Alone, the slab of MgB₉N has states deep in its gap, as a face that isn't fully reconstructed does. Its bare levels, the dipole and the work may therefore be far from a real surface's, and so may the line-up where the crystals hardly bond.", "The joined cell has next to no gap in r²SCAN, so the offsets depend on how the states there are filled.", "Alone, the slab of BeO has rearranged, moving an atom of O by 1.6 Å. Its bare levels are that slab's, and the work is measured against it."]}, "run_times": ["structure search with the learned potential PET-MAD and D3 (138 atoms): 449 s on 16 vCPUs (AMD EPYC).", "r²SCAN+rVV10 potentials and edges of a bulk crystal in our DFT code, 2 runs (4 to 22 atoms): 3 to 4 s each on 16 vCPUs (AMD EPYC).", "HSE06 band edges of a bulk crystal in our DFT code, 2 runs (4 to 22 atoms): 4 to 10 s each on 16 vCPUs (AMD EPYC, Intel Xeon).", "r²SCAN+rVV10 relaxation of a slab in our DFT code, 5 runs (66 to 138 atoms): 67 to 831 s each on 16 vCPUs (Intel Xeon).", "r²SCAN+rVV10 single point of a slab in our DFT code, 5 runs (66 to 138 atoms): 30 to 190 s each on 16 vCPUs (Intel Xeon)."]}